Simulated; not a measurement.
{"series": "Pairs of Li on a site of Ga with a defect on a site of O in β-Ga2O3, at the charge -1", "what_changes": "the partner", "about": "These values are gathered from the members' own records, and the series may have further members that aren't given here. A pair of members is compared in the methods that have both. The methods disagree on it if two put it in opposite orders, each by more than any stated margin, and it's otherwise too close to tell if one is within that margin. Signs are counted likewise. A percentage is null where the mean size is within the margin. Agreement between methods doesn't show that they're right.", "quantities": [{"quantity": "the relaxation volume with the Fermi level tied to the valence band's edge, in Å³", "methods_and_checks": ["Plane-wave PAW DFT, from supercells' stresses, with each method on its own lattice. Against measurements, and as a share of their mean size, HSE06 missed the volumes of 12 dopants in Si, Ge, GaAs and diamond by 20% on average, the pressure shifts of 16 levels in Si, Ge, GaAs and InP by 19%, and the traceless dipoles of 6 defects in Si and diamond by 26%, with every clear sign right. Most of those levels' shifts are largely the band's own. No other host was checked, and so no oxide or nitride."], "members": [{"member": "Cl on a site of O", "HSE06": 7.9, "DD-r²SCAN": 7.7, "r²SCAN": 8.1}, {"member": "F on a site of O", "HSE06": 0.6, "DD-r²SCAN": 0.3, "r²SCAN": 0.4}], "agreement": {"margin": 0.7, "all methods": {"on_each_member's_sign": {"agree": 1, "disagree": 0, "too_close_to_tell": 1}, "on_each_pair's_order": {"agree": 1, "disagree": 0}}, "DD-r²SCAN against HSE06": {"on_each_member's_sign": {"agree": 1, "disagree": 0, "too_close_to_tell": 1}, "on_each_pair's_order": {"agree": 1, "disagree": 0}, "mean_difference": -0.25, "mean_absolute_difference_as_percent_of_the_mean_size": 5.9, "mean_absolute_difference_in_changes_between_members_as_percent_of_their_mean_size": 1.4}, "r²SCAN against HSE06": {"on_each_member's_sign": {"agree": 1, "disagree": 0, "too_close_to_tell": 1}, "on_each_pair's_order": {"agree": 1, "disagree": 0}, "mean_difference": 0.0, "mean_absolute_difference_as_percent_of_the_mean_size": 4.7, "mean_absolute_difference_in_changes_between_members_as_percent_of_their_mean_size": 5.5}}}]}